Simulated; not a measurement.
{"formula": "Bi3CmO6", "space_group": "R3", "property": "magnetic ground state among collinear orders", "method": {"name": "r²SCAN", "program": "dft", "known_error": "On compounds of Ce, Yb and the actinides in our tests, it told rightly whether a magnet has a net moment or is an antiferromagnet in 29 of 41, and gave moments to 30 of 43 that have no magnetic order."}, "notes": ["The moments are spins alone, and a site's is that within a sphere whose radius is about 0.4 of its atom's shortest bond.", "The values with spin–orbit coupling rest on a further run, with no atom moved and the spins started along c. All the others leave it out.", "Nearly all the compounds of Cm from which the hull is built are copies of like elements' compounds, so a missing competing phase is likelier than usual.", "With spin–orbit coupling a gap in r²SCAN is usually too narrow, so it needn't be nearer the real one than the gap without."], "caution": "Some of these results are doubtful; see the notes after them.", "values": {"magnetic_order": "ferromagnetic", "kind_of_order_is_decided_in_this_method": false, "net_moment_μB_per_formula_unit": 7.0, "magnetisation_T": 0.5, "site_moments_μB": {"Cm": 6.38}, "with_spin_orbit": {"sizes_of_spin_moments_μB": {"Cm": 6.2}, "net_spin_moment_μB_per_formula_unit": 6.83}, "without_it_on_the_same_k_points": {"sizes_of_spin_moments_μB": {"Cm": 6.38}, "net_spin_moment_μB_per_formula_unit": 7.0}, "list_of_orders": [{"order": "spins opposed in all of the Cm–Cm pairs at 5.98 Å", "energy_meV_per_magnetic_atom": -0.2}, {"order": "spins opposed in 2/3 of the Cm–Cm pairs at 5.98 Å", "energy_meV_per_magnetic_atom": -0.2}, {"order": "spins opposed in 1/3 of the Cm–Cm pairs at 5.98 Å", "energy_meV_per_magnetic_atom": -0.1}, {"order": "parallel spins", "energy_meV_per_magnetic_atom": 0}]}, "structure": {"cell": {"a": 6.275, "c": 14.267}, "sites": [["Bi", "3a", 0, 0, 0], ["Bi", "3a", 0, 0, 0.2253], ["Bi", "3a", 0, 0, 0.5026], ["Cm", "3a", 0, 0, 0.7306], ["O", "9b", 0.0042, 0.7428, 0.6048], ["O", "9b", 0.096, 0.3936, 0.7787]], "relaxed_in": "r²SCAN", "starting_structure": "a guess, made by putting other elements into another crystal's structure, with its cell estimated from like compounds, by learned potentials and a fit to DFT's volumes"}, "ground_state": {"method": "r²SCAN", "program": "dft", "energy_above_hull_meV_per_atom": 50}, "notes_on_the_results": {"notes": ["By their coarse meshes of k-points, the list's energies can be several meV off.", "The lowest orders that were compared lie within 1 meV per magnetic atom of each other, so in this method the crystal would order only below about 10 K, if at all, unless other pairs of spins couple more strongly.", "The magnetic order is undecided, since the lowest states are too close to rank with confidence. One of them has opposed spins and no net moment, and the values are for another.", "No state is clearly lower than this one, of those found from four collinear starts. The list's distances and energies, per Cm, are from rougher runs with fewer k-points, on the structure relaxed from parallel spins. With the full k-points, and relaxed only where that promised a gain, the best other state lies 0.3 meV per Cm lower. That is so slight that parallel spins are shown by convention. The gap depends on the order: in r²SCAN and on the same k-points, another state, with opposed spins and no net moment, has a gap that is 0.05 eV wider.", "Without spin–orbit coupling, a wide gap in r²SCAN of an oxide of Bi is typically within about 10% of the measured edge of absorption."]}}